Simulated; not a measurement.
{"material": "F-43m InP(110) on Fd-3m ZnGa₂O₄(110)", "family": "junctions of semiconductors and insulators", "design": {"substrate": "ZnGa2O4", "film": "InP", "fit": 1}, "method": "One abrupt interface between two stoichiometric slabs in vacuum, at 0 K, with the film strained to the substrate. Indices are on the axes of each space group's standard setting. Each crystal was relaxed beforehand in r²SCAN+rVV10 in VASP. The learned potential PET-MAD ranked its faces and endings, and with D3 chose the arrangement, and but for magnetic metals and some other magnets set the film's thinning and inner displacements and each slab's far face, which DFT holds as they are. r²SCAN+rVV10 in our DFT code (PAW, 480 eV, dipole correction) relaxed up to 6 Å on each side of the interface, and the same atoms of each slab alone, for up to three pairs of endings. The values are those of the pair with the highest work of separation less the cost of its two cuts, which is the potential's less what the bare slabs gain in DFT. Band edges are those of the unstrained bulk crystals in HSE06, plus any spin–orbit shift from r²SCAN in VASP, lined up by the atoms' potentials in each slab's middle, and followed to the interface along any field there.", "check_against_measurements": {"summary": "The valence offsets were compared with published measurements on 103 pairs, whatever face was measured, and the conduction offsets on 40, many of them derived from measured gaps. They were 0.91 and 0.93 eV off (root mean square). Half of the valence offsets were within 0.38 eV, but 19 missed by over 1 eV, and the worst by 3.9 eV. Sorted afterwards, those with a face that is said to be made neutral by a partly filled plane, or with a warning of a field, did no better than predicting no change, and those with a gap of over 6 eV were about 1.2 eV off. The work and the dipole are unchecked. About a fifth of the library was added after this comparison: most of its magnets, ordered alloys and semimetals, every crystal of over 24 atoms, and those with Pr, Nd or a noble gas.", "properties": {"valence offset": {"bar": "missed, with a mean error in a change of 0.92 eV, against a bar of 0.35 and 1.76 for predicting no change", "least_change_taken_as_resolved": "0.95 eV"}, "conduction offset": {"bar": "missed, with a mean error in a change of 0.70 eV, against a bar of 0.35 and 1.42 for predicting no change", "least_change_taken_as_resolved": "0.95 eV"}}}, "known_limit": "An outer plane is only partly filled on ZnGa₂O₄(110) (which keeps GaO₂ of a plane of Ga₂O₄). Such a face's bare levels may be far from a real surface's, and so may the line-up where the crystals hardly bond. The comparison with measurements didn't count these among its partly filled polar planes. Our DFT code often warns that a k-mesh, which is shifted off Γ, lacks the crystal's symmetry. For 107 bulk crystals with that warning, the HSE06 gaps were within 0.1 eV of VASP's. Its effect on the slabs is untested.", "warnings": ["Nothing tests whether the two crystals would react, or whether this interface could be grown. Other faces, endings or oxygen contents can give very different values."], "substrate": {"formula": "ZnGa2O4", "space_group": "Fd-3m", "lattice_lengths_A": [8.322, 8.322, 8.322], "face": "(110)", "cells_in_the_ending": 1, "outer_planes_before_relaxing": "GaO₂, Zn₂Ga₂O₄ at 1.6 Å, Ga₂O₄ at 3.1 Å", "hse06_gap_eV": 4.42, "r2scan_rvv10_gap_without_spin_orbit_coupling_eV": 3.2, "spin_orbit_coupling_included": true, "bare_ionisation_energy_eV": 8.62, "bare_electron_affinity_eV": 4.2}, "film": {"formula": "InP", "space_group": "F-43m", "lattice_lengths_A": [5.886, 5.886, 5.886], "face": "(110)", "cells_in_the_ending": 1, "outer_planes_before_relaxing": "InP, InP at 2.1 Å", "note": "The lattice lengths are the unstrained crystal's, and the bare levels the strained film's.", "hse06_gap_eV": 1.38, "r2scan_rvv10_gap_without_spin_orbit_coupling_eV": 1.06, "spin_orbit_coupling_included": true, "bare_ionisation_energy_eV": 5.61, "bare_electron_affinity_eV": 4.23}, "fit": "2 cells of InP(110) on 1 of ZnGa₂O₄(110), with [001] along [1-10], in 49.0 Å² and 142 atoms; the film is strained by +0.0% and +0.0% in the plane and +0.1% along its normal", "values": {"valence_offset_eV": 2.44, "conduction_offset_eV": -0.6, "work_of_separation_J_per_m2": 1.22, "shortest_distance_across_A": 2.2, "interface_dipole_eV": -0.57, "alignment": "straddling (type I), with the lower conduction edge in InP and the higher valence edge in InP"}, "standard_errors": {}, "definitions": {"valence_offset_eV": "The film's valence edge less the substrate's.", "conduction_offset_eV": "The film's conduction edge less the substrate's.", "work_of_separation_J_per_m2": "The energy to part the interface into two relaxed slabs, with the film still strained.", "shortest_distance_across_A": "The shortest distance between an atom of the substrate and one of the film.", "interface_dipole_eV": "How far joining raises the film's levels against the substrate's, from where a common vacuum level puts them."}, "search": ["the learned potential PET-MAD, with D3's dispersion, relaxed 32 placings, and has a work of separation of 1.21 J/m² for this one", "ZnGa₂O₄ ends, before relaxing and in one cell of its face, in GaO₂, Zn₂Ga₂O₄ at 1.6 Å, Ga₂O₄ at 3.1 Å", "InP ends, before relaxing and in one cell of its face, in InP, InP at 2.1 Å"], "other_endings": [], "bonding": "shortest distance across 2.20 Å (In–O, the film's atom first); contacts within 1.17 times their covalent radii and 0.7 Å of both atoms' shortest: In–O 6.1 per nm² at 2.20–2.28 Å, P–Ga 4.1 per nm² at 2.45–2.55 Å, P–Zn 2.0 per nm² at 2.56 Å", "structure": {"cell_A": [[5.885, 0.0, 0.0], [0.0, 8.322, 0.0], [0.0, 0.0, 56.0]], "symbols": "O Ga O Zn Zn Ga Ga O O O O O O Ga Ga O O Zn Zn Ga Ga O O O O O O Ga Ga O O Zn Zn Ga Ga O O O O O O Ga Ga O O Zn Zn Ga Ga O O O O O O Ga Ga O O Zn Zn Ga Ga O O O O O O Ga Ga O O Zn Zn Ga Ga O O O O O O Ga Ga O O Zn Zn Ga Ga O O O O O Ga O In P In P In P In P In P In P In P In P In P In P In P In P In P In P In P In P In P In P In P In P In P In P", "substrate_atoms": 98, "positions_from_the_learned_potential_A": [[2.95, 4.87, 6.61], [2.95, 3.18, 7.04], [2.94, 1.29, 6.99], [2.94, 6.18, 8.01], [5.88, 3.94, 8.62], [1.6, 0.92, 8.4], [4.28, 0.91, 8.4], [4.34, 2.92, 8.37], [4.46, 7.41, 8.32], [1.55, 2.93, 8.36], [1.43, 7.41, 8.32], [2.94, 1.16, 9.77], [0.0, 0.96, 9.5], [0.0, 7.22, 9.58], [2.94, 3.12, 9.85], [2.94, 5.07, 9.88], [0.0, 5.3, 9.89], [5.88, 2.03, 11.21], [2.94, 8.23, 11.29], [4.4, 5.24, 11.23], [1.49, 5.24, 11.23], [1.31, 7.18, 11.22], [1.58, 3.22, 11.25], [4.57, 7.18, 11.22], [4.31, 3.22, 11.25], [0.0, 5.3, 12.56], [2.94, 5.11, 12.56], [2.94, 3.12, 12.69], [0.0, 7.28, 12.69], [0.0, 0.95, 12.83], [2.94, 1.14, 12.83], [2.94, 6.24, 14.17], [0.0, 4.16, 14.17], [1.47, 1.04, 14.17], [4.41, 1.04, 14.17], [4.28, 3.03, 14.17], [4.55, 7.38, 14.17], [1.61, 3.03, 14.17], [1.34, 7.38, 14.17], [2.94, 1.14, 15.5], [0.0, 0.95, 15.5], [0.0, 7.28, 15.64], [2.94, 3.12, 15.64], [2.94, 5.11, 15.77], [0.0, 5.3, 15.77], [0.0, 2.08, 17.11], [2.94, 0.0, 17.11], [4.41, 5.2, 17.11], [1.47, 5.2, 17.11], [1.34, 7.19, 17.11], [1.61, 3.22, 17.11], [4.55, 7.19, 17.11], [4.28, 3.22, 17.11], [0.0, 5.3, 18.44], [2.94, 5.11, 18.44], [2.94, 3.12, 18.58], [0.0, 7.28, 18.58], [0.0, 0.95, 18.71], [2.94, 1.14, 18.71], [2.94, 6.24, 20.05], [0.0, 4.16, 20.05], [1.47, 1.04, 20.05], [4.41, 1.04, 20.05], [4.28, 3.03, 20.05], [4.55, 7.38, 20.05], [1.61, 3.03, 20.05], [1.34, 7.38, 20.05], [2.94, 1.14, 21.39], [0.0, 0.95, 21.39], [0.0, 7.28, 21.52], [2.94, 3.12, 21.52], [2.94, 5.11, 21.66], [0.0, 5.3, 21.66], [5.87, 2.06, 22.99], [2.94, 8.28, 22.97], [4.4, 5.23, 22.98], [1.46, 5.2, 22.98], [1.31, 7.19, 23.07], [1.58, 3.2, 22.93], [4.56, 7.2, 22.97], [4.28, 3.21, 22.98], [5.87, 5.31, 24.35], [2.94, 5.09, 24.28], [2.91, 3.09, 24.35], [5.85, 7.26, 24.55], [5.85, 0.97, 24.7], [2.91, 1.09, 24.65], [2.85, 6.29, 25.84], [5.77, 4.15, 25.9], [1.47, 1.13, 25.91], [4.37, 0.91, 25.94], [4.17, 2.94, 25.86], [4.41, 7.34, 25.78], [1.48, 3.08, 25.68], [1.29, 7.53, 26.1], [2.21, 1.76, 27.62], [2.86, 3.51, 27.15], [2.1, 5.2, 27.27], [0.24, 2.68, 48.73], [4.89, 4.76, 49.39], [3.59, 4.76, 47.17], [2.12, 2.67, 47.07], [0.64, 2.67, 44.97], [5.04, 4.75, 45.03], [3.6, 4.75, 42.93], [2.13, 2.67, 42.93], [0.66, 2.67, 40.84], [5.07, 4.75, 40.84], [3.6, 4.75, 38.76], [2.13, 2.67, 38.76], [0.66, 2.67, 36.68], [5.07, 4.75, 36.68], [3.6, 4.75, 34.59], [2.13, 2.67, 34.59], [0.58, 2.66, 32.6], [5.07, 4.79, 32.51], [3.59, 4.84, 30.42], [2.22, 2.7, 30.69], [0.54, 2.4, 28.89], [5.01, 4.46, 28.29], [0.24, 6.84, 48.73], [4.89, 0.6, 49.39], [3.59, 0.59, 47.17], [2.12, 6.84, 47.07], [0.64, 6.84, 44.97], [5.04, 0.59, 45.03], [3.6, 0.59, 42.93], [2.13, 6.83, 42.93], [0.66, 6.83, 40.84], [5.07, 0.59, 40.84], [3.6, 0.59, 38.76], [2.13, 6.83, 38.76], [0.66, 6.83, 36.68], [5.07, 0.59, 36.68], [3.6, 0.59, 34.59], [2.13, 6.83, 34.59], [0.68, 6.85, 32.47], [5.03, 0.56, 32.46], [3.53, 0.55, 30.32], [2.04, 6.83, 30.31], [0.63, 6.63, 28.07], [5.03, 0.46, 28.26]], "relaxed_positions_A": [[2.95, 4.87, 6.61], [2.95, 3.18, 7.04], [2.94, 1.29, 6.99], [2.94, 6.18, 8.01], [5.88, 3.94, 8.62], [1.6, 0.92, 8.4], [4.28, 0.91, 8.4], [4.34, 2.92, 8.37], [4.46, 7.41, 8.32], [1.55, 2.93, 8.36], [1.43, 7.41, 8.32], [2.94, 1.16, 9.77], [0.0, 0.96, 9.5], [0.0, 7.22, 9.58], [2.94, 3.12, 9.85], [2.94, 5.07, 9.88], [0.0, 5.3, 9.89], [5.88, 2.03, 11.21], [2.94, 8.23, 11.29], [4.4, 5.24, 11.23], [1.49, 5.24, 11.23], [1.31, 7.18, 11.22], [1.58, 3.22, 11.25], [4.57, 7.18, 11.22], [4.31, 3.22, 11.25], [0.0, 5.3, 12.56], [2.94, 5.11, 12.56], [2.94, 3.12, 12.69], [0.0, 7.28, 12.69], [0.0, 0.95, 12.83], [2.94, 1.14, 12.83], [2.94, 6.24, 14.17], [0.0, 4.16, 14.17], [1.47, 1.04, 14.17], [4.41, 1.04, 14.17], [4.28, 3.03, 14.17], [4.55, 7.38, 14.17], [1.61, 3.03, 14.17], [1.34, 7.38, 14.17], [2.94, 1.14, 15.5], [0.0, 0.95, 15.5], [0.0, 7.28, 15.64], [2.94, 3.12, 15.64], [2.94, 5.11, 15.77], [0.0, 5.3, 15.77], [0.0, 2.08, 17.11], [2.94, 0.0, 17.11], [4.41, 5.2, 17.11], [1.47, 5.2, 17.11], [1.34, 7.19, 17.11], [1.61, 3.22, 17.11], [4.55, 7.19, 17.11], [4.28, 3.22, 17.11], [0.0, 5.3, 18.44], [2.94, 5.11, 18.44], [2.94, 3.12, 18.58], [0.0, 7.28, 18.58], [0.0, 0.95, 18.71], [2.94, 1.14, 18.71], [2.94, 6.24, 20.05], [0.0, 4.16, 20.05], [1.47, 1.04, 20.05], [4.41, 1.04, 20.05], [4.28, 3.03, 20.05], [4.55, 7.38, 20.05], [1.61, 3.03, 20.05], [1.34, 7.38, 20.05], [2.94, 1.14, 21.39], [0.0, 0.95, 21.39], [0.0, 7.28, 21.52], [2.94, 3.12, 21.52], [2.94, 5.11, 21.66], [0.0, 5.3, 21.66], [5.88, 2.06, 23.01], [2.94, 8.28, 22.99], [4.4, 5.23, 22.99], [1.46, 5.2, 22.99], [1.31, 7.19, 23.05], [1.59, 3.2, 22.92], [4.56, 7.2, 22.96], [4.28, 3.21, 22.97], [5.87, 5.3, 24.35], [2.93, 5.09, 24.28], [2.91, 3.09, 24.36], [5.86, 7.26, 24.56], [5.84, 0.96, 24.69], [2.91, 1.09, 24.64], [2.85, 6.29, 25.86], [5.81, 4.16, 25.93], [1.47, 1.14, 25.91], [4.36, 0.92, 25.94], [4.18, 2.95, 25.85], [4.41, 7.33, 25.77], [1.48, 3.07, 25.64], [1.29, 7.54, 26.09], [2.17, 1.78, 27.62], [2.88, 3.52, 27.17], [2.01, 5.17, 27.22], [0.2, 2.66, 48.77], [4.85, 4.74, 49.43], [3.55, 4.74, 47.21], [2.09, 2.66, 47.11], [0.6, 2.66, 45.01], [5.0, 4.74, 45.07], [3.56, 4.73, 42.97], [2.09, 2.65, 42.97], [0.62, 2.65, 40.88], [5.03, 4.73, 40.88], [3.56, 4.73, 38.8], [2.09, 2.65, 38.8], [0.62, 2.65, 36.72], [5.03, 4.73, 36.72], [3.56, 4.73, 34.63], [2.09, 2.65, 34.63], [0.54, 2.63, 32.64], [5.05, 4.77, 32.55], [3.56, 4.82, 30.49], [2.18, 2.67, 30.71], [0.51, 2.41, 28.91], [4.95, 4.46, 28.33], [0.2, 6.82, 48.77], [4.85, 0.58, 49.43], [3.55, 0.58, 47.21], [2.09, 6.82, 47.11], [0.6, 6.82, 45.01], [5.0, 0.58, 45.07], [3.56, 0.57, 42.97], [2.09, 6.81, 42.97], [0.62, 6.81, 40.88], [5.03, 0.57, 40.88], [3.56, 0.57, 38.8], [2.09, 6.81, 38.8], [0.62, 6.81, 36.72], [5.03, 0.57, 36.72], [3.56, 0.57, 34.63], [2.09, 6.81, 34.63], [0.66, 6.84, 32.51], [4.99, 0.54, 32.49], [3.49, 0.53, 30.35], [1.99, 6.8, 30.32], [0.61, 6.63, 28.07], [5.0, 0.45, 28.26]], "largest_force_eV_per_A": 0.058}, "run_times": ["structure search with the learned potential PET-MAD and D3 (142 atoms): 284 s on 16 vCPUs (Intel Xeon).", "r²SCAN+rVV10 potentials and edges of a bulk crystal in our DFT code, 2 runs (2 to 14 atoms): 4 to 13 s each on 16 vCPUs (AMD EPYC, Intel Xeon).", "HSE06 band edges of a bulk crystal in our DFT code, 2 runs (2 to 14 atoms): 18 to 19 s each on 16 vCPUs (Intel Xeon).", "r²SCAN+rVV10 relaxation of a slab in our DFT code, 3 runs (44 to 142 atoms): 45 to 526 s each on 16 vCPUs (Intel Xeon).", "r²SCAN+rVV10 single point of a slab in our DFT code, 3 runs (44 to 142 atoms): 37 to 231 s each on 16 vCPUs (Intel Xeon)."]}